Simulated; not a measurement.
{"material": "perovskite SrTiO₃ with 7 Ba for Sr in 8 formula units, with its cations in a quasi-random order, stress-free", "wanted": "its energy against competing phases", "series": ["perovskite SrTiO₃ with n times 1 Ba for Sr, with its cations in a quasi-random order, stress-free: the share changes", "perovskite SrTiO₃ with 7 M for Sr in 8 formula units, with its cations in a quasi-random order, stress-free: M changes"], "method": "Plane-wave PAW DFT in VASP 6.6.1 (a patched build, r10), at 0 K and without spin, in a neutral periodic cell, SrBa₇Ti₈O₂₄. It has a cutoff of 600 eV, mostly the GW potentials, a correction for Pulay stress, and 8 k-points, moved a quarter of a step off Γ. Its cations' order is the one in that cell whose pair correlations are nearest to a random alloy's. The learned potential PET-MAD searched for distortions from 34 shaken starts, and PBEsol relaxed its lowest 3 minima and went on from the lowest. Each functional relaxed the atoms and the lattice itself, and went on downhill wherever a vibration at Γ was unstable, alone or with a strain, whose stiffness was taken from the learned potential. So only distortions with this cell's period were tried. Each other phase has its own search and relaxations, in a cell and on a k-mesh of its own. HSE06's energies are for the r²SCAN+rVV10 structures, as PBEsol's on a fine k-mesh plus the hybrid's change from it on a coarse one.", "definitions": "A formula unit is that of the undoped host, SrTiO₃, with its share of any added or missing atoms. Energies have no zero-point or thermal part, and no surfaces. A cell's framework is the bonds of the cations on Ti's sites, up to 1.3 times each one's mean length. The cell counts as its phase while it keeps most of the ideal framework's bonds, gains few others, and keeps roughly its shape, so it may be tilted, distorted, or rebuilt around a dopant. Coordinations are Hoppe's effective ones. Other compounds of these elements, which weren't tried, may lie lower.", "known_errors": ["These energies have no check against measurements for such oxides.", "In four cases, finer k-meshes moved these energies by up to 1.5 meV per formula unit (6% of that difference), and HSE06's by up to 4 meV (1% of that one).", "A doped cell is one arrangement, and not an average over them. So the arrangement, and the cell's shape, can decide the sign of a change, and of a trend with the share.", "The learned potential slightly favours polar forms. Of the first 135 cells that were searched again from another seed, two ended lower, by 1 and 4 meV per formula unit. "], "a_formula_unit_could_split_into": {"perovskite SrTiO₃": 0.125, "perovskite BaTiO₃": 0.875}, "its energy over the compounds into which it could split, in meV per formula unit": {"r²SCAN+rVV10": 11.2, "PBEsol": 8.6, "LDA": 9.2, "HSE06": 12.7, "methods_agree_on_the_sign": "yes"}, "each_phase_in_r²SCAN+rVV10": {"perovskite": {"space_group": "R3m", "a_b_c_A": [3.992, 3.992, 3.992], "volume_per_formula_unit_A3": 63.6, "mean_bond_A_and_coordination": {"Ba": [2.824, 11.9], "Sr": [2.779, 11.7], "Ti": [1.954, 5.3]}, "framework's_bonds": {"ideal": 48, "lost": 0, "new": 0}, "largest_shift_from_an_ideal_site_A": 0.19, "HSE06_gap_eV": 3.81}, "perovskite SrTiO₃": {"space_group": "Cc", "a_b_c_A": [3.899, 3.899, 3.894], "volume_per_formula_unit_A3": 59.2, "mean_bond_A_and_coordination": {"Sr": [2.743, 11.7], "Ti": [1.949, 5.9]}, "framework's_bonds": {"ideal": 24, "lost": 0, "new": 0}, "largest_shift_from_an_ideal_site_A": 0.13, "HSE06_gap_eV": 3.49}, "perovskite BaTiO₃": {"space_group": "R3m", "a_b_c_A": [4.005, 4.005, 4.007], "volume_per_formula_unit_A3": 64.27, "mean_bond_A_and_coordination": {"Ba": [2.829, 11.9], "Ti": [1.952, 5.1]}, "framework's_bonds": {"ideal": 24, "lost": 0, "new": 0}, "largest_shift_from_an_ideal_site_A": 0.19, "HSE06_gap_eV": 3.87}}, "run_times": ["a search with the learned potential PET-MAD, 3 runs (20 to 40 atoms): 81 to 445 s each on 16 vCPUs (AMD EPYC).", "PBEsol relaxation in VASP, 4 runs (40 atoms): 260 to 829 s each on 32 vCPUs (AMD EPYC, Intel Xeon).", "PBEsol forces on displaced atoms in VASP, 3 runs (40 atoms): 1,691 to 3,368 s each on 32 vCPUs (AMD EPYC).", "r²SCAN+rVV10 relaxation in VASP (40 atoms): 1,500 s on 32 vCPUs (Intel Xeon).", "PBEsol permittivity and Born charges by perturbation theory in VASP, 2 runs (40 atoms): 2,349 to 2,445 s each on 32 vCPUs (AMD EPYC).", "r²SCAN+rVV10 forces on displaced atoms in VASP, 2 runs (40 atoms): 1,210 to 1,477 s each on 32 vCPUs (AMD EPYC, Intel Xeon).", "r²SCAN+rVV10 relaxation under constant forces in VASP, 3 runs (40 atoms): 1,317 to 1,835 s each on 32 vCPUs (AMD EPYC, Intel Xeon).", "r²SCAN+rVV10 levels on a fine mesh in VASP (40 atoms): 1,585 s on 32 vCPUs (Intel Xeon).", "PBEsol relaxation under constant forces in VASP, 3 runs (40 atoms): 646 to 1,203 s each on 32 vCPUs (AMD EPYC, Intel Xeon).", "PBEsol levels on a fine mesh in VASP, 2 runs (40 atoms): 540 to 713 s each on 32 vCPUs (AMD EPYC).", "LDA relaxation in VASP (40 atoms): 771 s on 32 vCPUs (AMD EPYC).", "LDA forces on displaced atoms in VASP, 2 runs (40 atoms): 280 to 956 s each on 32 vCPUs (AMD EPYC).", "LDA permittivity and Born charges by perturbation theory in VASP (40 atoms): 2,875 s on 32 vCPUs (Intel Xeon).", "LDA relaxation under constant forces in VASP, 2 runs (40 atoms): 549 to 1,139 s each on 32 vCPUs (AMD EPYC).", "LDA levels on a fine mesh in VASP (40 atoms): 774 s on 32 vCPUs (AMD EPYC).", "HSE06 single point in VASP, 3 runs (20 to 40 atoms): 371 to 869 s each on 32 vCPUs (AMD EPYC).", "dielectric-dependent hybrid single point in VASP (40 atoms): 833 s on 32 vCPUs (AMD EPYC).", "PBEsol relaxation in VASP, 6 runs (20 atoms): 125 to 316 s each on 16 vCPUs (AMD EPYC, Intel Xeon).", "PBEsol forces on displaced atoms in VASP, 4 runs (20 atoms): 767 to 1,289 s each on 16 vCPUs (AMD EPYC).", "r²SCAN+rVV10 relaxation in VASP, 3 runs (20 atoms): 293 to 1,237 s each on 16 vCPUs (AMD EPYC).", "PBEsol permittivity and Born charges by perturbation theory in VASP, 2 runs (20 atoms): 1,120 to 1,308 s each on 16 vCPUs (AMD EPYC, Intel Xeon).", "r²SCAN+rVV10 forces on displaced atoms in VASP, 5 runs (20 atoms): 593 to 859 s each on 16 vCPUs (AMD EPYC).", "LDA relaxation in VASP, 2 runs (20 atoms): 174 to 856 s each on 16 vCPUs (AMD EPYC, Intel Xeon).", "LDA forces on displaced atoms in VASP, 3 runs (20 atoms): 135 to 547 s each on 16 vCPUs (AMD EPYC).", "PBEsol levels on a fine mesh in VASP, 2 runs (20 atoms): 176 to 291 s each on 16 vCPUs (AMD EPYC)."]}